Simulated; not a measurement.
{"property": "nucleation of a metal on a surface: a small cluster, flat against heaped", "metal": "Re", "atoms": 3, "substrate": "bare C54-TiSi₂(001)", "series": ["Re clusters on bare C54-TiSi₂(001), by the number of atoms", "Clusters of 3 atoms on bare C54-TiSi₂(001), by the metal", "Clusters of 3 Re atoms, by the substrate"], "slab": "The slab was cut from the bulk crystal, with 4 atomic layers. The lowest 2 are held at the bulk's places. Its cell has 96 atoms. This four-layer slab takes a slight (2×1) distortion, which is calculated and not a measured one. This clean face is only metastable. ", "method": "Plane-wave PAW DFT, with a dipole correction, a 3×3 k-mesh and 0.15 eV of Gaussian smearing, from which the energies are extrapolated to none. r²SCAN+rVV10 (cutoff 450 eV) chose the structures. RPBE (420 eV) and PBEsol (420 eV) relaxed those again wherever they give a value, with no wider search. All are on r²SCAN+rVV10's lattice. In the DFT code each final energy had a search for lower electronic states with collinear spins, which doesn't try every magnetic order. There is no spin–orbit, zero-point or thermal term, and no vibrations were calculated. The free atom is in each method's lowest state, which needn't be the real atom's.", "search": "The learned potentials PET-MAD-S v1.6.0 and PET-OMat-S v1.0.0 (with D3) and a third one relaxed 410 random, grown and altered starts, and any that split or came within 4.3 Å of its periodic image was dropped. r²SCAN+rVV10 at 450 eV on a 2×2 k-mesh shifted off Γ began to relax 13 of their low structures, and went on with 7, of which 3 had the full settings. A potential also chose some of the relaxations' steps, but every structure here ends on DFT's own forces (at most 0.06 eV/Å, or 0.08 in the other relaxed methods).", "definitions": "A cluster is heaped if an atom sits on top of others, or stands over 1.2 Å above one and clearly further from the slab, so an upright one counts. Any other is called flat, and can be tilted, puckered or even three-dimensional. Either may be a saddle. One under which a bond of the slab has parted counts apart, as reacted. Reactions, alloying and defects weren't searched for. But for their difference, the energies are of the lower of flat and heaped, and a positive binding is a gain.", "known_errors": "This method missed our own marks against measurements. In r²SCAN+rVV10, dimers' binding on metals had a median error of 47% (0.09 eV; always guessing the measured median gives 34%), too strong in 6 of 14, with the right sign in 10 of 11 changes over 0.1 eV. Lone atoms' binding, nearly all on metals, had a median error of 26% (0.53 eV; always guessing the measured median gives 15%), too strong in 21 of 26, with the right sign in 48 of 62 changes over 0.1 eV. Whether the flat cluster of six is the lower gave the observed wetting in 50 of 59 pairs, and wrongly said 'wets' in 9 and 'does not wet' in 0, while guessing that metals alone are wetted gets 50. No nitride, silica or passivated face was among these. A search of twice the effort from another seed, on 25 random pairs of this sort, ended over 0.1 eV lower for 8 of 129 structures and as much higher for 1 (by at most 1.2 eV, or 11% of that one's binding against free atoms). It found 6 forms that the first hadn't, and missed 3. With a denser mesh (and a metal one layer thicker) or a wider sheet, the binding per atom of 12 clusters of four against free atoms moved by at most 0.09 eV (2%). Heaped less flat moved by at most 0.11 eV (10% of its mean size), but for one case whose new search missed the lowest heap, by 2.0 eV.", "doubts": ["Some of these results are doubtful; see the notes after them."], "energies_eV": {"binding per atom, against lone adatoms": {"r²SCAN+rVV10": 0.48, "RPBE": 0.44}, "binding of the last atom, against a lone adatom": {"r²SCAN+rVV10": 0.72, "RPBE": 0.67}, "energy per atom over the bulk metal": {"r²SCAN+rVV10": 1.87, "RPBE": 1.61, "PBEsol": 1.85}, "binding per atom, against free atoms": {"r²SCAN+rVV10": 6.09, "RPBE": 5.44, "PBEsol": 6.94}}, "agreement_on_the_sign": {"binding per atom, against lone adatoms": "all 2 methods agree"}, "changes_of_form": ["Of the flat structures that r²SCAN+rVV10 followed, 4 reacted with the surface. So the one that is given may be barely stable, or a saddle."], "forms_not_found": {"heaped": "The potentials' search gave no heaped structure, so DFT tried none."}, "reacted_over_the_lowest_intact_in_r²SCAN+rVV10_eV": -3.26, "structures_in_r²SCAN+rVV10": {"surface_cell_ang": [[12.55, 0.0], [-1.76, 12.49]], "flat": {"shape": "planar", "raised_atoms": 0, "distances_between_neighbours_ang": [2.44, 2.49], "each_atom's_nearest_in_the_slab_ang": ["Si 2.33, Si 2.36, Ti 2.62", "Si 2.33, Si 2.45, Ti 2.64", "Si 2.32, Ti 2.35, Si 2.54"], "heights_over_the_clean_slab's_highest_atom_but_H_ang": [1.66, 1.69, 1.74], "largest_move_of_a_slab_atom_but_H_ang": 0.37, "bader_charge_e": -2.49, "atoms'_Hirshfeld_moments_muB": [0.5, 0.2, 0.1], "moment_of_the_cell_muB": 1.0, "work_function_eV": 4.1, "binding_within_the_cluster_lifted_off_and_frozen_eV": 5.1, "binding_of_that_frozen_cluster_to_the_slab_eV": 13.18, "distance_to_its_periodic_image_ang": 9.4, "atoms_from_its_middle_ang": ["Re -1.89 0.40 -0.04", "Re 0.48 0.96 -0.01", "Re 1.41 -1.36 0.05"], "nearest_slab_atoms_ang": ["Si 0.17 -2.20 -1.72", "Si -0.62 0.41 -1.99", "Ti 2.13 -0.07 -1.79", "Si -3.47 1.18 -1.61", "Si 1.34 2.62 -1.59", "Si 3.08 -2.68 -1.34", "Ti -2.45 -1.49 -1.76", "Ti -1.44 2.94 -1.68"]}, "reacted": {"shape": "planar", "distances_between_neighbours_ang": [2.49, 2.76, 3.16], "each_atom's_nearest_in_the_slab_ang": ["Si 2.56, Si 2.56, Ti 2.60, Si 2.61, Ti 2.65, Ti 2.83", "Si 2.47, Si 2.50, Si 2.62, Ti 2.63, Ti 2.69, Si 2.71", "Ti 2.34, Si 2.39, Si 2.39"], "heights_over_the_clean_slab's_highest_atom_but_H_ang": [-0.01, 0.13, 1.84], "slab_bonds_parted": {"Si–Si": 7, "Si–Ti": 6}, "largest_move_of_a_slab_atom_but_H_ang": 2.8, "bader_charge_e": -2.04, "atoms'_Hirshfeld_moments_muB": [0.0, 0.0, 0.0], "moment_of_the_cell_muB": 0.0, "work_function_eV": 4.2, "distance_to_its_periodic_image_ang": 10.2, "atoms_from_its_middle_ang": ["Re -0.24 -1.21 -0.66", "Re 1.39 1.02 -0.52", "Re -1.15 0.19 1.18"], "nearest_slab_atoms_ang": ["Ti -1.52 1.54 -0.69", "Si 0.25 2.11 1.38", "Si -3.51 0.57 1.08", "Si 3.83 0.55 -0.69", "Si 0.59 -3.63 -0.63", "Si -0.92 0.08 -2.77", "Ti -0.02 -2.49 -2.91", "Si -2.83 -0.91 -0.65", "Si 1.68 -0.32 -2.76", "Ti 0.87 2.23 -2.80", "Ti 2.38 -1.63 -0.70", "Ti 3.17 3.02 -0.74", "Si 0.44 3.56 -0.56", "Ti -2.12 -3.33 -0.72", "Si 3.61 1.66 -2.86"]}}, "lone_adatom": {"binding_against_the_free_atom_eV": {"r²SCAN+rVV10": 5.61, "RPBE": 4.99}, "in_r²SCAN+rVV10": {"each_atom's_nearest_in_the_slab_ang": ["Si 2.27, Si 2.27"], "heights_over_the_clean_slab's_highest_atom_but_H_ang": [1.54], "largest_move_of_a_slab_atom_but_H_ang": 0.27, "bader_charge_e": -1.63, "atoms'_Hirshfeld_moments_muB": [0.0], "moment_of_the_cell_muB": 0.0, "work_function_eV": 3.69}}, "free_atom's_unpaired_electrons": {"r²SCAN+rVV10": 5.0, "RPBE": 5.0, "PBEsol": 5.0}, "bulk_metal_cohesive_energy_eV": {"r²SCAN+rVV10": 7.96, "RPBE": 7.04, "PBEsol": 8.79}, "clean_slab_in_r²SCAN+rVV10": {"work_function_eV": 3.84}, "other_runs": "Those of the lone adatom, the clean slab and the other references are in this pair's record of two atoms, and each smaller cluster's in its own.", "notes_on_the_results": {"doubts": ["With 1, 2 and 3 Re a reacted structure lies lower in r²SCAN+rVV10, so the intact ones that the energies use are only metastable."]}, "run_times": ["relaxations with a learned potential, and not DFT, 3 runs (99 atoms): 1 to 25 s each on one shared H100.", "search for a cluster's structures on the learned potential PET-MAD-S v1.6.0 (99 atoms): 753 s on 8 vCPUs (AMD EPYC).", "search for a cluster's structures on the learned potential PET-OMat-S v1.0.0 (99 atoms): 522 s on 8 vCPUs (AMD EPYC).", "r²SCAN+rVV10 points of a first look at a cluster, in the DFT code, 5 runs (99 atoms): 14 to 31 s each on one H100.", "r²SCAN+rVV10 points of a first look at a cluster (first steps chosen on PET-MAD-S v1.6.0, corrected to them), in the DFT code, 5 runs (99 atoms): 24 to 28 s each on one H100.", "r²SCAN+rVV10 points of a first look at a cluster (first steps chosen on PET-OMat-S v1.0.0, corrected to them), in the DFT code, 3 runs (99 atoms): 24 to 29 s each on one H100.", "r²SCAN+rVV10 points that relax a cluster (first steps chosen on PET-MAD-S v1.6.0, corrected to them), in the DFT code, 2 runs (99 atoms): 41 to 77 s each on one H100.", "r²SCAN+rVV10 points that relax a cluster (first steps chosen on PET-OMat-S v1.0.0, corrected to them), in the DFT code (99 atoms): 87 s on one H100.", "r²SCAN+rVV10 points that relax a cluster, with the search for lower states (first steps chosen on PET-OMat-S v1.0.0, corrected to them), in the DFT code (99 atoms): 125 s on one H100.", "r²SCAN+rVV10 points that relax a cluster, with the search for lower states, in the DFT code, 2 runs (99 atoms): 62 to 73 s each on one H100.", "r²SCAN+rVV10 points that relax a cluster, in the DFT code (99 atoms): 25 s on one H100.", "RPBE points that relax a cluster, with the search for lower states, in the DFT code (99 atoms): 43 s on one H100.", "PBEsol points that relax a cluster, with the search for lower states, in the DFT code (99 atoms): 36 s on one H100.", "r²SCAN+rVV10 single points of a cluster lifted off its slab, with the search for lower states, in the DFT code (3 atoms): 18 s on one H100."]}